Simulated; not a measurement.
{"series": "Pairs of Si on a site of C with a defect between the sites in 4H-SiC, at the charge 0", "what_changes": "the partner", "about": "These values are gathered from the members' own records, and the series may have further members that aren't given here. A pair of members is compared in the methods that have both. The methods disagree on it if two put it in opposite orders, each by more than any stated margin, and it's otherwise too close to tell if one is within that margin. Signs are counted likewise. A percentage is null where the mean size is within the margin. Agreement between methods doesn't show that they're right.", "quantities": [{"quantity": "the relaxation volume, in Å³", "methods_and_checks": ["Plane-wave PAW DFT, from supercells' stresses, with each method on its own lattice. Against measurements, and as a share of their mean size, HSE06 missed the volumes of 12 dopants in Si, Ge, GaAs and diamond by 20% on average, the pressure shifts of 16 levels in Si, Ge, GaAs and InP by 19%, and the traceless dipoles of 6 defects in Si and diamond by 26%, with every clear sign right. Most of those levels' shifts are largely the band's own. No other host was checked, and so no oxide or nitride."], "members": [{"member": "an interstitial C", "HSE06": 23.2, "DD-r²SCAN": 23.5, "r²SCAN": 23.8}, {"member": "an interstitial N", "note": "At the charge -1 the two parts aren't bonded to each other, but lie on opposite sides of one Si.", "HSE06": 26.5, "DD-r²SCAN": 26.8, "r²SCAN": 27.0}, {"member": "an interstitial O", "HSE06": 22.5, "DD-r²SCAN": 22.8, "r²SCAN": 23.1}], "agreement": {"margin": 0.7, "all methods": {"on_each_member's_sign": {"agree": 3, "disagree": 0}, "on_each_pair's_order": {"agree": 2, "disagree": 0, "too_close_to_tell": 1}}, "DD-r²SCAN against HSE06": {"on_each_member's_sign": {"agree": 3, "disagree": 0}, "on_each_pair's_order": {"agree": 2, "disagree": 0, "too_close_to_tell": 1}, "mean_difference": 0.3, "mean_absolute_difference_as_percent_of_the_mean_size": 1.2, "mean_absolute_difference_in_changes_between_members_as_percent_of_their_mean_size": 0.0}, "r²SCAN against HSE06": {"on_each_member's_sign": {"agree": 3, "disagree": 0}, "on_each_pair's_order": {"agree": 2, "disagree": 0, "too_close_to_tell": 1}, "mean_difference": 0.567, "mean_absolute_difference_as_percent_of_the_mean_size": 2.4, "mean_absolute_difference_in_changes_between_members_as_percent_of_their_mean_size": 2.5}}}]}